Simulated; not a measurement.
{"series": "The wires of Cu2Al3 (D513) along [0001]", "what_changes": "the diameter, and with it the cross-section's shape and any surplus element", "about": "These values are gathered from the members' own records, and the series may have further members that aren't given here. A pair of members is compared in the methods that have both. The methods disagree on it if two put it in opposite orders, each by more than any stated margin, and it's otherwise too close to tell if one is within that margin. Signs are counted likewise. A percentage is null where the mean size is within the margin. Agreement between methods doesn't show that they're right.", "quantities": [{"quantity": "the ballistic conductance per area along [0001], in 1/(fΩ m²)", "methods_and_checks": ["Plane-wave DFT in VASP, for perfect, free-standing cuts through the crystal, relaxed in r²SCAN in their shortest repeat, and scaled to each other method's lattice. Sizes are nominal. The ballistic conductance counts the open channels at 300 K, and isn't a resistivity. It hasn't been checked against measurements."], "members": [{"member": "0.43 nm, of Al3Cu2", "r²SCAN": 1.06, "PBEsol": 1.05, "RPBE": 1.01}, {"member": "0.61 nm, of Al6Cu4", "note": "An atom moved by 0.9 Å from the ideal cut, so this has partly rebuilt itself, and may no longer have the named faces or the crystal's packing. In r²SCAN, PBEsol and RPBE it has a gap, so only thermal carriers conduct, and their number is very unsure, as these functionals usually underestimate gaps. The work function is then counted from within that gap.", "r²SCAN": 0.006, "PBEsol": 0.0135, "RPBE": 0.019}, {"member": "0.86 nm, of Al12Cu8", "note": "In PBEsol and RPBE the conductance changes by over half within 0.1 eV of the chemical potential, so a small error in the levels would move it much.", "r²SCAN": 0.398, "PBEsol": 0.388, "RPBE": 0.309}, {"member": "1.09 nm, of Al19Cu13", "r²SCAN": 0.437, "PBEsol": 0.483, "RPBE": 0.588}, {"member": "1.22 nm, of Al24Cu16", "r²SCAN": 0.446, "PBEsol": 0.463, "RPBE": 0.455}], "agreement": {"margin": 0.02, "all methods": {"on_each_member's_sign": {"agree": 4, "disagree": 0, "too_close_to_tell": 1}, "on_each_pair's_order": {"agree": 9, "disagree": 0, "too_close_to_tell": 1}}, "PBEsol against r²SCAN": {"on_each_member's_sign": {"agree": 4, "disagree": 0, "too_close_to_tell": 1}, "on_each_pair's_order": {"agree": 9, "disagree": 0, "too_close_to_tell": 1}, "mean_difference": 0.0101, "mean_absolute_difference_as_percent_of_the_mean_size": 3.9, "mean_absolute_difference_in_changes_between_members_as_percent_of_their_mean_size": 6.4}, "RPBE against r²SCAN": {"on_each_member's_sign": {"agree": 4, "disagree": 0, "too_close_to_tell": 1}, "on_each_pair's_order": {"agree": 9, "disagree": 0, "too_close_to_tell": 1}, "mean_difference": 0.0068, "mean_absolute_difference_as_percent_of_the_mean_size": 13.3, "mean_absolute_difference_in_changes_between_members_as_percent_of_their_mean_size": 25.2}}}, {"quantity": "the excess energy over the bulk and any surplus element, for the nominal surface, in J/m²", "methods_and_checks": ["Plane-wave DFT in VASP, for perfect, free-standing cuts through the crystal, relaxed in r²SCAN in their shortest repeat, and scaled to each other method's lattice. Sizes are nominal. The ballistic conductance counts the open channels at 300 K, and isn't a resistivity. It hasn't been checked against measurements."], "members": [{"member": "0.43 nm, of Al3Cu2", "r²SCAN": 1.54, "PBEsol": 1.57, "RPBE": 1.16}, {"member": "0.61 nm, of Al6Cu4", "note": "An atom moved by 0.9 Å from the ideal cut, so this has partly rebuilt itself, and may no longer have the named faces or the crystal's packing. In r²SCAN, PBEsol and RPBE it has a gap, so only thermal carriers conduct, and their number is very unsure, as these functionals usually underestimate gaps. The work function is then counted from within that gap.", "r²SCAN": 1.54, "PBEsol": 1.56, "RPBE": 1.16}, {"member": "0.86 nm, of Al12Cu8", "note": "In PBEsol and RPBE the conductance changes by over half within 0.1 eV of the chemical potential, so a small error in the levels would move it much.", "r²SCAN": 1.43, "PBEsol": 1.44, "RPBE": 1.08}, {"member": "1.09 nm, of Al19Cu13", "r²SCAN": 1.31, "PBEsol": 1.33, "RPBE": 1.0}, {"member": "1.22 nm, of Al24Cu16", "r²SCAN": 1.32, "PBEsol": 1.34, "RPBE": 1.01}], "agreement": {"margin": 0.03, "all methods": {"on_each_member's_sign": {"agree": 5, "disagree": 0}, "on_each_pair's_order": {"agree": 8, "disagree": 0, "too_close_to_tell": 2}}, "PBEsol against r²SCAN": {"on_each_member's_sign": {"agree": 5, "disagree": 0}, "on_each_pair's_order": {"agree": 8, "disagree": 0, "too_close_to_tell": 2}, "mean_difference": 0.02, "mean_absolute_difference_as_percent_of_the_mean_size": 1.4, "mean_absolute_difference_in_changes_between_members_as_percent_of_their_mean_size": 5.9}, "RPBE against r²SCAN": {"on_each_member's_sign": {"agree": 5, "disagree": 0}, "on_each_pair's_order": {"agree": 8, "disagree": 0, "too_close_to_tell": 2}, "mean_difference": -0.346, "mean_absolute_difference_as_percent_of_the_mean_size": 24.2, "mean_absolute_difference_in_changes_between_members_as_percent_of_their_mean_size": 30.9}}}]}